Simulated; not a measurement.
{"formula": "KCmGeSe4", "space_group": "P2_1", "property": "magnetic ground state among collinear orders", "method": {"name": "r²SCAN+rVV10", "program": "dft", "known_error": "On compounds of Ce, Yb and the actinides in our tests, it told rightly whether a magnet has a net moment or is an antiferromagnet in 29 of 41, and gave moments to 30 of 43 that have no magnetic order."}, "notes": ["The moments are spins alone, and a site's is that within a sphere whose radius is about 0.4 of its atom's shortest bond.", "The values with spin–orbit coupling rest on a further run, with no atom moved and the spins started along c. All the others leave it out.", "Nearly all the compounds of Cm from which the hull is built are copies of like elements' compounds, so a missing competing phase is likelier than usual.", "The gap in r²SCAN+rVV10 is typically 20 to 30% too narrow, by our tests.", "With spin–orbit coupling a gap in r²SCAN+rVV10 is usually too narrow, so it needn't be nearer the real one than the gap without."], "caution": "Some of these results are doubtful; see the notes after them.", "structure": {"cell": {"a": 6.791, "b": 7.003, "c": 8.835, "beta": 107.95}, "sites": [["K", "2a", 0.2486, 0, 0.4391], ["Cm", "2a", 0.2683, 0.0066, 0.946], ["Ge", "2a", 0.2817, 0.4719, 0.1807], ["Se", "2a", 0.0702, 0.41, 0.9192], ["Se", "2a", 0.081, 0.4678, 0.3509], ["Se", "2a", 0.4643, 0.73, 0.77], ["Se", "2a", 0.4896, 0.7472, 0.2147]], "relaxed_in": "r²SCAN+rVV10", "starting_structure": "a guess, made by putting other elements into another crystal's structure, with its cell estimated from like compounds, by learned potentials and a fit to DFT's volumes"}, "values": {"magnetic_order": "antiferromagnetic", "kind_of_order_is_decided_in_this_method": true, "net_moment_μB_per_formula_unit": 0.0, "site_moments_μB": {"Cm": [6.79, -6.79]}, "with_spin_orbit": {"sizes_of_spin_moments_μB": {"Cm": 6.62}}, "without_it_on_the_same_k_points": {"sizes_of_spin_moments_μB": {"Cm": 6.79}}, "list_of_orders": [{"order": "spins opposed in all of the Cm–Cm pairs at 4.61 Å, none at 5.35 Å, all at 6.79 Å and all at 8.36 Å", "energy_meV_per_magnetic_atom": -1.6}, {"order": "spins opposed in all of the Cm–Cm pairs at 4.61 Å, none at 5.35 Å, all at 6.79 Å and none at 8.36 Å", "energy_meV_per_magnetic_atom": -1.5}, {"order": "the ground state's order (spins opposed in all of the Cm–Cm pairs at 4.61 Å, all at 5.35 Å, none at 6.79 Å and all at 8.36 Å)", "energy_meV_per_magnetic_atom": -1.4}, {"order": "spins opposed in all of the Cm–Cm pairs at 4.61 Å, all at 5.35 Å, none at 6.79 Å and none at 8.36 Å", "energy_meV_per_magnetic_atom": -1.4}, {"order": "parallel spins", "energy_meV_per_magnetic_atom": 0}]}, "ground_state": {"method": "r²SCAN+rVV10", "program": "dft", "energy_above_hull_meV_per_atom": 0}, "notes_on_the_results": {"notes": ["By their coarse meshes of k-points, the list's energies can be several meV off.", "Spins are opposed in all of the Cm–Cm pairs at 4.61 Å and in all at 5.35 Å. The spins form alternating (010) layers, 3.5 Å apart.", "This is the lowest state found from ten collinear starts. The list's distances and energies, per Cm, are from rougher runs with fewer k-points, on the structure relaxed from parallel spins. With the full k-points, and relaxed only where that promised a gain, this state lies 1.4 meV per Cm below parallel spins. Relaxing this order promised next to no gain, so its structure is the one to which the parallel start relaxed. The order that is lowest in the list has no final run to set against this one, so the pattern of the opposed spins is in doubt. The list leaves out further states, from −0.8 up."]}}